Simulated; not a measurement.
{"title": "Electromigration barriers: the divacancy in ScSi", "crystal": {"formula": "ScSi", "structure": "CrB type", "space group": "Cmcm (63)", "r²SCAN conventional cell's edges in Å, and its angles": [3.992, 9.892, 3.663, 90.0, 90.0, 90.0]}, "method": "Plane-wave PAW DFT in our DFT code, in a periodic cell of 96 sites, at the perfect crystal's lattice at 0 K, with no spin–orbit coupling or zero-point energy. The learned potential PET-MAD proposed the starting structures, and gives none of the values. Structures and vibrations are r²SCAN's, without spin, with 0.25 eV of Gaussian smearing and k-points about 0.25 Å⁻¹ apart. Energies are single points on an interpolated mesh that is three times as fine, extrapolated from 0.15 eV of smearing to none, each with a search for lower electronic and magnetic states at 0.39 Å⁻¹. PBEsol and RPBE take those structures, scaled to their own volumes of the crystal. The smooth cutoff's middle is 360 eV in r²SCAN and 360 eV in the others. Each energy is corrected to zero pressure, by r²SCAN's stress and bulk modulus. The vibrations of the saddle of hop 1 and the saddle of hop 3 were run separately, in 15 minutes on an H100, and aren't among its listed runs.", "lab_check": "This method missed its lab check. The main method differed from the measured values of 12 energies of vacancies' formation and migration by 12% on average; 5 elements' activation energies of self-diffusion by 3% on average; 5 elements' diffusion coefficients at high temperatures by a factor of 6.9 on average (all too low); 7 tracers' activation energies in compounds by 27% on average (5 too high); and 4 tracers' diffusion coefficients in compounds by a factor of 110 on average (all too low). Those are in Al, Co, Cu, Mo, MoSi2, Ni2Si, Ni3Al, NiAl, TiAl and W, and we found no firm value for Ru, Rh or Ir. Only the compounds' tracers were outside our limits. Compounds were taken as exactly stoichiometric, though a slight excess of one element can move their energies by more than these misses.", "our_tests": "In r²SCAN, in five or six crystals of high symmetry, cells of over twice the size moved 24 single defects' formation energies by 2% on average (0.13 eV at most), and 10 vacancies' barriers by 2% (0.08 eV). One of those cells' 9 searches for an interstitial missed its lowest form, by 0.2 eV. Denser k-points moved such energies by under 1% on average, and prefactors by up to threefold. A second search, on another potential, repeated 20 of 20 defects' barriers, and VASP's single points differed on 13 by under 1% on average (0.04 eV at most). A search can still miss a lower form or route. ", "about": "As this defect travels it carries 1 Sc atom the other way and 1 Si atom the other way. A migration barrier is the highest saddle of the lowest route found on which the defect advances without end, over the lowest form that has the same atoms, which needn't lie on that route. How much it carries depends on its number too, so the activation energy adds its formation energy, with atoms taken from or given to the bulk. That is an effective energy at 300 °C, with the chemical potentials that the bulk's single defects set at the exact composition. Rates are from classical harmonic transition-state theory, with the forms in equilibrium with each other, and are poor for barriers under about 0.15 eV. All methods use r²SCAN's vibrations of all the free atoms, in which any mode under 1.0 THz counts as that, but for a saddle's unstable one. Diffusion is that of a walk on the listed hops. A hop with no prefactor of its own takes that of r²SCAN's limiting one, and a form with no vibrations of its own takes the entropy of r²SCAN's lowest. The walk's count of parallel paths can be threefold off. The temperatures stand for a working chip, an accelerated test and the hottest step in making its wiring, at zero pressure. The current's force isn't calculated here. Lengths are in Å, volumes in Å³, charges in e and moments in μB. Bader charges are rough, and are left out where the program found their basins unstable.", "search": {"about": "The potential tried hops of near atoms of either element into an empty site, and of two in a chain where one alone fell back. The defect had to stay within about 5 Å across, with at most three further misplaced atoms or empty sites. It sought no saddle over 7 eV. r²SCAN screened the likely hops by single points, and refined the lowest routes by climbing-image elastic bands.", "on the potential": {"forms": 93, "elastic bands": 289}, "in r²SCAN": {"single points": 30, "relaxations": 4, "elastic bands": 6}}, "effective formation energy of its lowest form, eV": {"r²SCAN": 3.41, "PBEsol": 3.72, "RPBE": 3.11, "spread": "0.61 eV, or 18% of their mean size"}, "binding energy of form 1 against its parts far apart (Si vacancy and Sc vacancy), in eV, positive if bound": {"r²SCAN": 0.83, "PBEsol": 0.82, "RPBE": 0.77}, "supercell": [[-7.9832, 9.8915, 0.0], [7.9832, 9.8915, 0.0], [7.9832, 0.0, -10.9901]], "perfect crystal, in r²SCAN": {"Si": {"mean Bader charge": -1.47, "mean Bader volume": 24.4}, "Sc": {"mean Bader charge": 1.47, "mean Bader volume": 11.7}}, "forms, with energies over each method's lowest": [{"form": 1, "energy, eV": {"r²SCAN": 0.0, "PBEsol": 0.0, "RPBE": 0.0}, "in r²SCAN": {"parts": [{"part": "Si vacancy", "neighbours": {"Si": "2 at 2.34", "Sc": "4 at 2.80, 2 at 2.92"}, "neighbours in the perfect cell": {"Si": "2 at 2.43", "Sc": "5 at 2.77, 2 at 2.95"}, "neighbours' mean Bader charges": {"Si": -1.8, "Sc": 1.47}}, {"part": "Sc vacancy", "neighbours": {"Si": "4 at 2.71, 2 at 2.95", "Sc": "2 at 3.27"}, "neighbours in the perfect cell": {"Si": "5 at 2.77, 2 at 2.95", "Sc": "2 at 3.30"}, "neighbours' mean Bader charges": {"Si": -1.29, "Sc": 1.49}}], "the parts' distances from each other": [2.77], "structure": {"elements, in order": "Si47Sc47", "positions": [[-1.9957, 9.1986, -2.7169], [5.9874, 10.6865, -8.2229], [5.9874, 9.1985, -10.1048], [7.9927, 15.6206, -8.2522], [7.9243, 14.0485, -10.1071], [7.9842, 5.7424, -8.242], [7.9811, 4.1508, -10.0751], [1.9908, 10.6835, -4.5806], [1.9959, 9.0849, -6.4108], [1.9251, 10.7034, -0.9156], [1.9802, 9.0956, -2.7446], [9.9742, 10.6834, -8.241], [9.9636, 9.0954, -10.0769], [3.9905, 15.6339, -4.58], [3.9855, 14.0355, -6.4077], [4.0036, 15.6452, -0.9159], [3.9937, 14.0423, -2.7469], [3.9906, 5.7423, -8.2419], [3.9938, 4.1508, -10.075], [2.0009, 10.6835, -8.2411], [2.0116, 9.0955, -10.077], [3.982, 5.7292, -4.5699], [3.9857, 4.1438, -6.4144], [3.9918, 5.738, -0.916], [4.0503, 4.1572, -2.715], [3.9819, 15.6207, -8.2522], [4.0503, 14.0487, -10.1072], [5.9874, 10.6817, -4.5607], [5.9875, 9.0751, -6.3682], [5.9875, 10.6824, -0.9158], [5.9875, 9.0918, -2.7357], [5.9875, 0.7904, -8.261], [13.9708, 9.0919, -10.0859], [0.0009, 5.7423, -4.5801], [7.9891, 14.0354, -6.4077], [-0.0121, 5.7537, -0.916], [-0.0022, 4.1508, -2.747], [0.0096, 15.6208, -4.5699], [7.9894, 4.144, -6.4143], [-0.0003, 15.6295, -0.9159], [-0.0586, 14.0488, -2.7149], [9.9841, 10.6834, -4.5806], [9.9792, 9.0848, -6.4108], [-5.9167, 10.7035, -0.9159], [2.0115, 18.987, -2.7447], [-1.9957, 10.6866, -4.5986], [-1.9956, 9.0752, -6.4534], [-1.9959, 6.3498, -2.756], [5.9873, 13.4608, -8.2157], [5.9874, 6.3499, -10.066], [0.0055, 8.5063, -8.2631], [7.9698, 11.2727, -10.0194], [7.9527, 8.5154, -8.2421], [7.996, 1.3733, -10.0873], [1.9867, 13.4598, -4.5616], [1.9957, 6.3155, -6.411], [2.0077, 13.468, -0.9157], [1.9881, 6.3231, -2.7387], [9.9699, 13.4596, -8.2604], [9.9714, 6.3231, -10.0835], [4.0223, 18.4069, -4.5796], [3.9907, 11.2601, -6.4007], [-3.9563, 8.529, -0.916], [3.979, 11.2647, -2.7344], [4.0223, 8.5153, -8.2421], [11.9623, 11.2647, -10.0872], [2.005, 13.4597, -8.2605], [9.9867, 16.2145, -10.0832], [3.9862, 8.5063, -4.5587], [3.9908, 1.3685, -6.4207], [3.9789, 8.5072, -0.9158], [-3.978, 11.273, -2.802], [11.9695, 8.5063, -8.2629], [4.0053, 11.2729, -10.0203], [5.9874, 13.4595, -4.5758], [5.9875, 6.3166, -6.4038], [-1.9958, 3.5711, -0.9159], [5.9875, 6.2852, -2.7355], [5.9875, 3.568, -8.2462], [5.9872, 16.177, -10.0865], [-0.0306, 8.5154, -4.5795], [7.9842, 11.26, -6.4009], [-0.0352, 8.5289, -0.9157], [7.9959, 11.2648, -2.7345], [7.9888, 8.5063, -4.5587], [0.001, 11.2602, -6.4209], [0.0127, 18.3986, -0.9158], [-0.0136, 11.2731, -2.8015], [2.0049, 3.5682, -4.5617], [1.9958, 16.2071, -6.411], [1.9839, 3.5766, -0.9161], [2.0033, 16.2146, -2.7384], [5.9876, 3.5694, -4.6062], [5.9873, 16.2082, -6.4182]]}}}, {"form": 2, "energy, eV": {"r²SCAN": 0.43, "PBEsol": 0.39, "RPBE": 0.4}, "in r²SCAN": {"parts": ["Si vacancy", "Sc vacancy"], "the parts' distances from each other": [2.77]}}, {"form": 3, "energy, eV": {"r²SCAN": 0.82, "PBEsol": 0.76, "RPBE": 0.76}, "in r²SCAN": {"parts": ["Si vacancy", "Sc vacancy"], "the parts' distances from each other": [2.95]}}, {"form": 4, "energy, eV": {"r²SCAN": 1.96, "PBEsol": 1.7, "RPBE": 1.75}, "in r²SCAN": {"parts": ["Si vacancy", "Si vacancy", "Si on Sc's site"], "the parts' distances from each other, from an antisite's lattice site": [4.31, 2.77, 2.77], "other atoms far off any site, with that distance": [["Si", 0.84]]}}], "hops, with energies likewise": [{"hop": 1, "from form": 3, "to form": 2, "moves": ["Si goes 2.34 Å, from Si's site to Si's site"], "saddle, eV": {"r²SCAN": 1.32, "PBEsol": 1.13, "RPBE": 1.18}, "r²SCAN Vineyard prefactor from form 1, THz": 71.0}, {"hop": 2, "from form": 2, "to form": 1, "moves": ["Sc goes 3.52 Å along about ⟨2-12⟩, from Sc's site to Sc's site"], "saddle, eV": {"r²SCAN": 1.39, "PBEsol": 1.29, "RPBE": 1.3}, "r²SCAN Vineyard prefactor from form 1, THz": 64.0}, {"hop": 3, "from form": 4, "to form": 1, "moves": ["Si goes 3.27 Å, from Sc's site to Si's site"], "saddle, eV": {"r²SCAN": 1.96, "PBEsol": 1.66, "RPBE": 1.73}, "r²SCAN Vineyard prefactor from form 1, THz": 360.0}, {"hop": 4, "from form": 4, "to form": 2, "moves": ["Si goes 2.48 Å along about ⟨01-1⟩, from Sc's site to Si's site"], "saddle, eV": {"r²SCAN": 2.05, "PBEsol": 1.79, "RPBE": 1.84}, "r²SCAN Vineyard prefactor from form 1, THz": 390.0}, {"hop": 5, "from form": 1, "to form": 2, "moves": ["Si goes 4.28 Å, from Si's site to Si's site"], "saddle, eV": {"r²SCAN": 2.06, "PBEsol": 1.87, "RPBE": 1.87}, "r²SCAN Vineyard prefactor from form 1, THz": 340.0}, {"hop": 6, "from form": 2, "to form": 3, "moves": ["Sc goes 3.2 Å along about ⟨012⟩, from Sc's site to Sc's site"], "saddle, eV": {"r²SCAN": 2.07, "PBEsol": 2.05, "RPBE": 1.95}, "r²SCAN Vineyard prefactor from form 1, THz": 11.0}], "directions": {"along a": {"the hops in one period of r²SCAN's route, each in some orientation and sense": [4, 2, 2, 4, 3, 3], "limiting hop": {"r²SCAN": 4, "PBEsol": 4, "RPBE": 4}, "migration barrier, eV": {"r²SCAN": 2.05, "PBEsol": 1.79, "RPBE": 1.84, "spread": "0.26 eV, or 14% of their mean size"}, "activation energy, with its formation, eV": {"r²SCAN": 5.46, "PBEsol": 5.51, "RPBE": 4.95, "spread": "0.56 eV, or 11% of their mean size"}, "r²SCAN migration volume": -4.3, "rates": {"r²SCAN unstable mode, i THz": 3.8, "r²SCAN Vineyard prefactor from form 1, in the fixed cell, THz": 390.0, "prefactor with thermal expansion, as used, THz": 130.0, "log10 of the passages over one such saddle each way, per second, over the number of defects in the lowest form": {"100 °C": {"r²SCAN": -13.6, "PBEsol": -10.1, "RPBE": -10.7, "spread": 3.5}, "300 °C": {"r²SCAN": -3.9, "PBEsol": -1.6, "RPBE": -2.1, "spread": 2.3}, "400 °C": {"r²SCAN": -1.2, "PBEsol": 0.7, "RPBE": 0.3, "spread": 1.9}}}, "log10 of the defect's own diffusion coefficient at 300 °C, in cm²/s": {"r²SCAN": -18.5, "PBEsol": -16.4, "RPBE": -16.7}, "limiting saddle, in r²SCAN": {"moving atoms": [{"element": "Si", "off the straight line": 0.1, "neighbours": {"Si": "1 at 2.70, 1 at 2.81", "Sc": "1 at 2.71, 1 at 2.77, 1 at 3.11, 1 at 3.20, 1 at 3.26"}, "Bader charge": -0.89, "Bader volume": 28.6}], "structure": {"elements, in order": "Si47Sc47", "positions": [[-1.9931, 9.1293, -2.7552], [5.994, 10.6905, -8.2506], [5.9925, 9.1673, -10.1184], [7.9922, 15.542, -8.2669], [6.0688, 12.5366, -12.3702], [7.969, 5.7408, -8.228], [7.971, 4.1549, -10.0653], [2.0, 10.68, -4.5975], [2.0103, 9.094, -6.4356], [1.9296, 10.7008, -0.9306], [1.9879, 9.0903, -2.7592], [9.9276, 10.7081, -8.2758], [9.943, 9.1126, -10.0899], [3.9855, 15.642, -4.5803], [3.9712, 14.0412, -6.399], [3.9961, 15.6447, -0.9121], [3.9836, 14.0457, -2.7474], [3.9967, 5.7491, -8.2259], [3.9487, 4.1552, -10.0677], [2.0366, 10.6966, -8.2797], [2.0257, 9.0996, -10.0918], [3.9979, 5.7279, -4.5401], [4.0054, 4.1482, -6.3873], [3.9782, 5.779, -0.8821], [4.0696, 4.152, -2.6599], [3.9724, 15.6452, -8.2339], [4.0562, 14.1009, -10.0729], [5.9861, 10.6843, -4.5702], [5.9861, 9.0827, -6.3881], [5.9846, 10.6816, -0.9178], [5.9867, 9.0955, -2.7425], [5.9869, 0.7911, -8.2752], [13.9693, 9.0764, -10.0907], [0.0066, 5.738, -4.5532], [7.9961, 14.0362, -6.3851], [-0.0166, 5.748, -0.9039], [0.0037, 4.1484, -2.7315], [-0.0111, 15.608, -4.5682], [7.9671, 4.1404, -6.4042], [0.062, 15.6503, -0.8986], [-0.0748, 14.04, -2.6697], [9.9898, 10.6909, -4.5862], [9.9703, 9.1007, -6.432], [-5.9227, 10.6981, -0.9266], [2.0116, 18.9956, -2.7624], [-1.991, 10.6281, -4.6406], [-1.9946, 9.0779, -6.4701], [-1.9968, 6.3319, -2.7516], [5.9826, 13.4633, -8.1727], [5.982, 6.3466, -10.0669], [0.0183, 8.4925, -8.2757], [7.8631, 11.3004, -10.1539], [7.9455, 8.5249, -8.2539], [7.9954, 1.3748, -10.0921], [1.9585, 13.4545, -4.5388], [1.9795, 6.3134, -6.4133], [1.9948, 13.4725, -0.9426], [1.9894, 6.3266, -2.7224], [9.9766, 13.4641, -8.1973], [9.9515, 6.3454, -10.062], [4.0142, 18.4022, -4.6001], [3.9973, 11.2699, -6.4179], [-3.9599, 8.5237, -0.9338], [3.9784, 11.2703, -2.7393], [4.0285, 8.5235, -8.2629], [11.9469, 11.276, -10.0919], [2.0079, 13.4682, -8.2643], [9.9708, 16.2104, -10.0677], [3.9925, 8.5055, -4.5693], [3.9847, 1.3703, -6.4414], [3.975, 8.5199, -0.916], [-3.9409, 11.271, -2.7872], [11.957, 8.5179, -8.272], [4.1081, 11.3412, -10.1475], [5.9856, 13.4609, -4.5769], [5.9852, 6.3182, -6.3853], [-2.0093, 3.5713, -0.9066], [6.0144, 6.2826, -2.6731], [5.9721, 3.5651, -8.253], [6.027, 16.1678, -10.0749], [-0.0175, 8.5051, -4.5913], [7.9782, 11.2741, -6.4183], [-0.0332, 8.5265, -0.9353], [7.9925, 11.2667, -2.7389], [7.9847, 8.5168, -4.5859], [0.0087, 11.2543, -6.4428], [0.0185, 18.3989, -0.9213], [-0.0094, 11.2623, -2.8194], [2.0323, 3.5669, -4.5281], [1.9754, 16.213, -6.4023], [1.9813, 3.5802, -0.8893], [1.9904, 16.2257, -2.7433], [5.9902, 3.5308, -4.5144], [6.0135, 16.1966, -6.4292]]}}}, "along b": {"the hops in one period of r²SCAN's route, each in some orientation and sense": [6, 1, 2, 5], "limiting hop": {"r²SCAN": 6, "PBEsol": 6, "RPBE": 6}, "migration barrier, eV": {"r²SCAN": 2.07, "PBEsol": 2.05, "RPBE": 1.95, "spread": "0.13 eV, or 6% of their mean size"}, "activation energy, with its formation, eV": {"r²SCAN": 5.48, "PBEsol": 5.77, "RPBE": 5.06, "spread": "0.71 eV, or 13% of their mean size"}, "r²SCAN migration volume": 4.0, "rates": {"r²SCAN unstable mode, i THz": 3.1, "r²SCAN Vineyard prefactor from form 1, in the fixed cell, THz": 11.0, "prefactor with thermal expansion, as used, THz": 30.0, "log10 of the passages over one such saddle each way, per second, over the number of defects in the lowest form": {"100 °C": {"r²SCAN": -14.5, "PBEsol": -14.3, "RPBE": -12.8, "spread": 1.7}, "300 °C": {"r²SCAN": -4.8, "PBEsol": -4.6, "RPBE": -3.7, "spread": 1.1}, "400 °C": {"r²SCAN": -2.1, "PBEsol": -1.9, "RPBE": -1.1, "spread": 1.0}}}, "log10 of the defect's own diffusion coefficient at 300 °C, in cm²/s": {"r²SCAN": -18.8, "PBEsol": -18.6, "RPBE": -17.7}, "limiting saddle, in r²SCAN": {"moving atoms": [{"element": "Sc", "off the straight line": 0.63, "neighbours": {"Si": "1 at 2.50, 1 at 2.74, 1 at 2.86, 1 at 2.90, 1 at 3.32", "Sc": "1 at 2.98"}, "Bader charge": 1.37, "Bader volume": 15.4, "moment": 0.25}], "structure": {"elements, in order": "Si47Sc47", "positions": [[-2.0009, 10.6937, -0.9031], [-2.0001, 9.1129, -2.7398], [5.9713, 10.656, -8.227], [5.9777, 9.0962, -10.0742], [7.92, 15.4839, -8.346], [7.9689, 5.7429, -8.244], [7.9586, 4.1522, -10.0762], [1.9685, 10.6853, -4.5709], [1.9674, 9.0834, -6.413], [1.9785, 10.7084, -0.9041], [1.9893, 9.1028, -2.7287], [9.9661, 10.6816, -8.2453], [9.9715, 9.0902, -10.073], [4.026, 15.6488, -4.6167], [3.9428, 14.0386, -6.3976], [4.0004, 15.649, -0.9342], [3.9908, 14.054, -2.7725], [3.9758, 5.7406, -8.2448], [3.9465, 4.1538, -10.0894], [1.9774, 10.6745, -8.2466], [1.9815, 9.0906, -10.0792], [3.9639, 5.7405, -4.5794], [3.9632, 4.1442, -6.4189], [4.0719, 5.7118, -0.8613], [4.0243, 4.1865, -2.7195], [4.023, 15.59, -8.262], [3.9751, 13.995, -10.0472], [5.9695, 10.6901, -4.5826], [5.9683, 9.0738, -6.3992], [5.9738, 10.704, -0.919], [5.9734, 9.0992, -2.743], [5.9801, 0.7954, -8.2471], [13.9587, 9.1266, -10.0772], [0.01, 5.7502, -4.5625], [7.9862, 14.0367, -6.4077], [-0.0076, 5.7505, -0.9125], [-0.0023, 4.1549, -2.7497], [0.0021, 15.6241, -4.6033], [7.9661, 4.147, -6.4199], [0.2726, 15.8159, -1.1171], [-0.0555, 14.0783, -2.6892], [9.9866, 10.7071, -4.5843], [9.9827, 9.0911, -6.4134], [-5.986, 10.7048, -0.91], [2.0018, 19.0293, -2.7573], [-1.998, 10.7137, -4.5657], [-1.9949, 9.0793, -6.4284], [-1.9919, 6.3297, -2.7581], [5.9295, 13.3795, -8.0684], [5.9755, 6.3226, -10.0694], [-0.0282, 8.4659, -8.2652], [7.9583, 11.2673, -10.0564], [7.9729, 8.5162, -8.2397], [7.9659, 1.3813, -10.0739], [1.9627, 13.4614, -4.5621], [1.9326, 6.3056, -6.4677], [1.9932, 13.4994, -0.9638], [2.0143, 6.3257, -2.7058], [9.9375, 13.446, -8.262], [9.9588, 6.3168, -10.0674], [4.0031, 18.4267, -4.5848], [3.963, 11.2551, -6.4042], [-3.9955, 8.5304, -0.922], [3.9754, 11.2743, -2.7458], [3.9728, 8.5042, -8.2393], [11.9617, 11.2792, -10.0749], [1.976, 13.4515, -8.2481], [9.9833, 16.2045, -10.0784], [3.9687, 8.5114, -4.573], [3.9884, 1.3715, -6.424], [3.9941, 8.5092, -0.9044], [-3.9875, 11.2902, -2.748], [11.9771, 8.505, -8.247], [4.0007, 11.2714, -10.058], [5.9864, 13.4545, -4.5814], [5.972, 6.3191, -6.4217], [-2.0108, 3.5839, -0.9273], [6.002, 6.3115, -2.7589], [5.9651, 3.5732, -8.247], [6.5531, 14.6279, -10.7061], [-0.0105, 8.5287, -4.5544], [7.9752, 11.2562, -6.403], [-0.0121, 8.5281, -0.9074], [7.9751, 11.2769, -2.7579], [7.9796, 8.5231, -4.5902], [-0.0133, 11.2591, -6.4196], [-0.011, 18.4535, -0.9299], [-0.0177, 11.3024, -2.7145], [1.998, 3.579, -4.5686], [1.9921, 16.21, -6.4306], [1.9677, 3.5722, -0.9079], [2.0871, 16.2709, -2.8754], [5.9745, 3.5806, -4.6056], [6.0188, 16.2013, -6.4256]]}}}, "along c": {"the hops in one period of r²SCAN's route, each in some orientation and sense": [2, 2, 1, 1], "limiting hop": {"r²SCAN": 2, "PBEsol": 2, "RPBE": 2}, "migration barrier, eV": {"r²SCAN": 1.39, "PBEsol": 1.29, "RPBE": 1.3, "spread": "0.11 eV, or 8% of their mean size"}, "activation energy, with its formation, eV": {"r²SCAN": 4.8, "PBEsol": 5.01, "RPBE": 4.41, "spread": "0.60 eV, or 13% of their mean size"}, "r²SCAN migration volume": -3.7, "rates": {"r²SCAN unstable mode, i THz": 2.2, "r²SCAN Vineyard prefactor from form 1, in the fixed cell, THz": 64.0, "prefactor with thermal expansion, as used, THz": 26.0, "log10 of the passages over one such saddle each way, per second, over the number of defects in the lowest form": {"100 °C": {"r²SCAN": -5.4, "PBEsol": -4.0, "RPBE": -4.1, "spread": 1.4}, "300 °C": {"r²SCAN": 1.1, "PBEsol": 2.1, "RPBE": 2.0, "spread": 1.0}, "400 °C": {"r²SCAN": 3.0, "PBEsol": 3.8, "RPBE": 3.7, "spread": 0.8}}}, "log10 of the defect's own diffusion coefficient at 300 °C, in cm²/s": {"r²SCAN": -13.8, "PBEsol": -12.8, "RPBE": -12.9}, "limiting saddle, in r²SCAN": {"moving atoms": [{"element": "Sc", "off the straight line": 0.59, "neighbours": {"Si": "1 at 2.77, 1 at 3.14, 1 at 3.23, 1 at 3.31, 1 at 3.40, 1 at 3.69, 1 at 3.71", "Sc": "1 at 3.06, 1 at 3.14, 1 at 3.43, 1 at 3.58"}, "Bader charge": 1.3, "Bader volume": 16.9}], "structure": {"elements, in order": "Si47Sc47", "positions": [[-2.0018, 10.6482, -0.9171], [-2.001, 9.0997, -2.7626], [6.0433, 10.7324, -8.3077], [5.9795, 9.1064, -10.0749], [7.9608, 15.4499, -8.3218], [7.982, 5.7442, -8.2521], [7.9891, 4.1497, -10.075], [1.9919, 10.6863, -4.5846], [1.995, 9.0861, -6.4175], [1.878, 10.7448, -0.8558], [1.9867, 9.1226, -2.7273], [9.9042, 10.6833, -8.2863], [9.9672, 9.1013, -10.0838], [3.9817, 15.6612, -4.5755], [3.948, 14.053, -6.3778], [4.0067, 15.643, -0.923], [4.0235, 14.0534, -2.7766], [3.9908, 5.7464, -8.2458], [3.9782, 4.1548, -10.0783], [1.9926, 10.6782, -8.2519], [1.9854, 9.0721, -10.0817], [3.983, 5.7394, -4.5697], [3.9917, 4.1518, -6.4087], [3.9876, 5.737, -0.9091], [4.042, 4.172, -2.7211], [3.9763, 15.6126, -8.25], [4.1442, 14.0165, -10.1175], [5.9809, 10.6807, -4.5739], [5.9827, 9.1051, -6.4236], [5.9835, 10.6708, -0.9164], [5.9851, 9.0728, -2.747], [5.9837, 0.7809, -8.2544], [13.9754, 9.0704, -10.0785], [0.0081, 5.7535, -4.5586], [7.993, 14.0363, -6.3896], [-0.0093, 5.7483, -0.9107], [0.006, 4.1534, -2.7408], [-0.006, 15.632, -4.5936], [7.9857, 4.1515, -6.4242], [0.0176, 15.4462, -0.8306], [-0.0424, 14.0065, -2.6938], [9.9749, 10.6885, -4.5819], [9.9779, 9.107, -6.4281], [-5.9923, 10.6855, -0.9159], [1.9879, 18.9807, -2.7483], [-2.0118, 10.7, -4.5896], [-2.0022, 9.0813, -6.4234], [-1.9864, 6.3289, -2.7531], [5.9146, 13.4646, -8.0748], [5.9894, 6.3326, -10.0693], [-0.0051, 8.4654, -8.2462], [7.5054, 12.5826, -10.6312], [7.9746, 8.5538, -8.2654], [7.9774, 1.3636, -10.0806], [1.9741, 13.4668, -4.5622], [1.9621, 6.3072, -6.4418], [2.0984, 13.4737, -1.025], [1.9893, 6.3377, -2.7253], [9.9902, 13.4486, -8.2076], [9.9793, 6.3357, -10.0826], [3.9838, 18.4164, -4.5827], [3.9935, 11.2649, -6.4253], [-3.9936, 8.5184, -0.9177], [3.9753, 11.2643, -2.7252], [3.9904, 8.5196, -8.2544], [11.9709, 11.2762, -10.0804], [2.0142, 13.4597, -8.2687], [9.9683, 16.1719, -10.0779], [3.9847, 8.5141, -4.5751], [3.9726, 1.3722, -6.447], [3.987, 8.502, -0.905], [-3.9992, 11.2761, -2.7482], [11.9691, 8.5037, -8.2636], [3.9838, 11.2685, -10.0724], [5.993, 13.4627, -4.5839], [5.9893, 6.337, -6.4304], [-1.9963, 3.5662, -0.9143], [6.0244, 6.2582, -2.6974], [5.9836, 3.5648, -8.2526], [5.9956, 16.1599, -10.0766], [0.0024, 8.5207, -4.5837], [7.9769, 11.2754, -6.4116], [-0.0152, 8.556, -0.9032], [7.9775, 11.2611, -2.7413], [7.9763, 8.5063, -4.5874], [-0.0028, 11.2622, -6.4275], [-0.0052, 18.3368, -0.9171], [-0.0113, 11.2709, -2.772], [2.0064, 3.5755, -4.5626], [1.9824, 16.2252, -6.4209], [1.9876, 3.5722, -0.9095], [1.9585, 16.2013, -2.734], [5.992, 3.5766, -4.6012], [6.0069, 16.2079, -6.4095]]}}}}, "for reference, copper's vacancy, calculated alike": {"migration barrier, eV": {"r²SCAN": 0.81, "PBEsol": 0.82, "RPBE": 0.69}, "activation energy, with its formation, eV": {"r²SCAN": 1.96, "PBEsol": 2.07, "RPBE": 1.68}}, "doubts": ["Some of these results are doubtful; see the notes after them."], "notes_on_the_results": {"doubts": ["The search found other magnetic states, lower by up to 0.02 eV in r²SCAN. Their energies are used, but their structures weren't relaxed again. r²SCAN tends to overstate metals' magnetism."]}, "run_times": ["r²SCAN relaxation of the crystal, and its stresses in each functional, in our DFT code (4 atoms): 109 s on 16 vCPUs (AMD EPYC).", "r²SCAN relaxation in our DFT code, 5 runs (94 to 96 atoms): 16 to 68 s each on 16 vCPUs (AMD EPYC).", "r²SCAN single point, with a search for lower electronic states, in our DFT code (96 atoms): 247 s on 16 vCPUs (AMD EPYC).", "PBEsol single point, with a search for lower electronic states, in our DFT code (96 atoms): 124 s on 16 vCPUs (AMD EPYC).", "RPBE single point, with a search for lower electronic states, in our DFT code (96 atoms): 126 s on 16 vCPUs (AMD EPYC).", "r²SCAN vibrations in our DFT code, 7 runs (94 to 96 atoms): 11 to 372 s each on one H200.", "search for forms and paths on a learned potential (94 atoms): 2,855 s on 16 vCPUs (AMD EPYC).", "r²SCAN single points on proposed structures in our DFT code, 5 runs (94 atoms): 135 to 227 s each on 16 vCPUs (AMD EPYC).", "r²SCAN climbing-image elastic band in our DFT code, 6 runs (94 atoms): 17 to 28 s each on one H200.", "r²SCAN single point, with a search for lower electronic states, in our DFT code, 10 runs (94 atoms): 15 to 46 s each on one H200.", "PBEsol single point, with a search for lower electronic states, in our DFT code, 10 runs (94 atoms): 11 to 28 s each on one H200.", "RPBE single point, with a search for lower electronic states, in our DFT code, 10 runs (94 atoms): 12 to 26 s each on one H200."]}